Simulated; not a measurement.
{"material": "R-3m PdCoO₂(01-12) on P6₃mc GaN(0001)A", "family": "metals on semiconductors and insulators", "design": {"substrate": "GaN", "film": "PdCoO2", "fit": 1}, "method": "One abrupt interface between two stoichiometric slabs in vacuum, at 0 K, with the film strained to the substrate. Indices are on the axes of each space group's standard setting. Each crystal was relaxed beforehand in r²SCAN+rVV10 in VASP. The learned potential PET-MAD ranked its faces and endings, and with D3 chose the arrangement, and but for magnetic metals and some other magnets set the film's thinning and inner displacements and each slab's far face, which DFT holds as they are. r²SCAN+rVV10 in our DFT code (PAW, 480 eV, dipole correction) relaxed up to 6 Å on each side of the interface, and the same atoms of each slab alone, for up to three pairs of endings. The values are those of the pair with the highest work of separation less the cost of its two cuts, which is the potential's less what the bare slabs gain in DFT. Band edges are those of the unstrained bulk crystals in HSE06, plus any spin–orbit shift from r²SCAN in VASP, lined up by the atoms' potentials in each slab's middle, and followed to the interface along any field there.", "check_against_measurements": {"summary": "The barriers were compared with published measurements on 249 pairs, whatever face was measured and with a pair's two barriers related by its measured gap, and were 0.45 eV off for electrons and 0.53 for holes (root mean square), with the largest misses on wide gaps. Their differences between two substrates under one metal beat predicting none, though for electrons only narrowly without the gaps of over 5 eV, but those between two metals on one substrate didn't: they were 0.44 eV off against 0.38, though 70% of those measured at 0.2 eV or more had the right sign. The works were compared with those of 62 pairs, mostly from liquid drops on ceramics or glass and then raised by 28% (the median by which the solid metals' calculated surface energies exceed their liquids' measured surface tensions), and were 0.76 J/m² too high on average, most of all on nitrides, SiC and diamond, and their differences were worse than predicting none (1.04 against 0.54 J/m²). The dipole is unchecked. Where two metals' barriers were calculated to differ by 0.65 eV or more, the measured difference was typically a third of that, so a ranking of metals is the calculation's, and may not hold in real contacts. The 25 electron barriers that were calculated at 0.6 eV or less, with 1.5 eV or more for holes, were 0.5 eV too low on average. About a fifth of the library was added after this comparison: most of its magnets, ordered alloys and semimetals, every crystal of over 24 atoms, and those with Pr, Nd or a noble gas. Eleven electron barriers with those metals, seven of them Cr's, were then 0.77 eV off, or 0.43 without Cr on BN, which was 2.2 eV too low. Three more were stopped unfinished.", "properties": {"electron barrier": {"bar": "missed, with an error in a change of substrate of 0.63 eV, against a bar of 0.40 and 1.31 for predicting no change", "least_change_taken_as_resolved": "0.65 eV"}, "hole barrier": {"bar": "missed, with an error in a change of substrate of 0.80 eV, against a bar of 0.40 and 1.71 for predicting no change", "least_change_taken_as_resolved": "0.8 eV"}}, "failed": {"a barrier's change between two metals on one substrate": "an error of 0.44 eV, against a bar of 0.40 and 0.38 for predicting no change", "work of separation": "an error in a change of 1.04 J/m², against a bar of 0.45 and 0.54 for predicting no change"}}, "warnings": ["Nothing tests how far the two crystals would react in time, or whether this interface could be grown. Other faces, endings or oxygen contents can give very different values."], "caution": "Some of these results are doubtful; see the notes after them.", "substrate": {"formula": "GaN", "space_group": "P6_3mc", "lattice_lengths_A": [3.182, 3.182, 5.183], "face": "(0001)A", "cells_in_the_ending": 4, "outer_planes_before_relaxing": "N, Ga₄ at 2.0 Å, N₄ at 2.6 Å", "on_the_relaxed_bare_face": "each element's outermost atom lies at a depth of 0.0 Å for N and 1.1 Å for Ga", "hse06_gap_eV": 3.2, "r2scan_rvv10_gap_without_spin_orbit_coupling_eV": 2.32, "spin_orbit_coupling_included": true, "bare_ionisation_energy_eV": 7.46, "bare_electron_affinity_eV": 4.26}, "film": {"formula": "PdCoO2", "space_group": "R-3m", "lattice_lengths_A": [2.817, 2.817, 17.74], "face": "(01-12)", "cells_in_the_ending": 1, "outer_planes_before_relaxing": "O, PdCo at 0.5 Å, O at 1.1 Å, O at 2.4 Å", "on_the_relaxed_bare_face": "each element's outermost atom lies at a depth of 0.0 Å for O, 0.5 Å for Co and 0.5 Å for Pd", "note": "The lattice lengths are the unstrained crystal's, and the bare levels the strained film's.", "bare_work_function_eV": 4.99}, "fit": "4 cells of PdCoO₂(01-12) on 8 of GaN(0001)A, with [01-1-1] along [11-20], in 70.2 Å² and 224 atoms; the film is strained by +3.8% and −2.2% in the plane and −0.6% along its normal", "values": {"electron_barrier_eV": 1.18, "hole_barrier_eV": 2.02, "work_of_separation_J_per_m2": 1.99, "shortest_distance_across_A": 1.94, "interface_dipole_eV": -0.45}, "standard_errors": {"electron_barrier_eV": 0.07, "hole_barrier_eV": 0.07, "interface_dipole_eV": 0.07}, "definitions": {"electron_barrier_eV": "The substrate's conduction edge less the Fermi level.", "hole_barrier_eV": "The Fermi level less the substrate's valence edge.", "work_of_separation_J_per_m2": "The energy to part the interface into two relaxed slabs, with the film still strained.", "shortest_distance_across_A": "The shortest distance between an atom of the substrate and one of the film.", "interface_dipole_eV": "How far joining raises the film's levels against the substrate's, from where a common vacuum level puts them.", "standard_errors": "Rough allowances for tied endings, a field in a slab, charge in r²SCAN's bands or a semimetal's gap on the k-mesh. They aren't statistical, and leave out the method's own error."}, "search": ["the learned potential PET-MAD, with D3's dispersion, relaxed 32 placings of 2 pairs of endings, and has a work of separation of 1.96 J/m² for this one", "GaN(0001)A is made neutral by a partly filled outer plane, and ends, before relaxing and in 4 cells of its face, in N, Ga₄ at 2.0 Å, N₄ at 2.6 Å", "PdCoO₂ ends, before relaxing and in one cell of its face, in O, PdCo at 0.5 Å, O at 1.1 Å, O at 2.4 Å"], "other_endings": ["in the same DFT with GaN ending in Ga₃, N₄ at 0.6 Å, Ga₄ at 2.6 Å, which ranks 0.96 J/m² behind: electron barrier 1.81 eV, hole barrier 1.39 eV, dipole +0.76 eV and work of separation 1.36 J/m², with a bare ionisation energy of 5.61 eV for GaN and O–Ga nearest across (its joined cell's furthest atom, of Ga, moved 0.35 Å; less sure, for a field in a slab and states deep in a bare slab's gap)"], "bonding": "shortest distance across 1.94 Å (O–Ga, the film's atom first); contacts within 1.17 times their covalent radii and 0.7 Å of both atoms' shortest: O–Ga 5.7 per nm² at 1.94–2.10 Å, Pd–N 5.7 per nm² at 1.95–2.42 Å, Co–N 1.4 per nm² at 2.01 Å, Pd–Ga 2.9 per nm² at 2.52–2.59 Å", "structure": {"cell_A": [[6.365, 0.0, 0.0], [0.0, 11.024, 0.0], [0.0, 0.0, 48.0]], "symbols": "N N N Ga Ga Ga Ga N N N N Ga Ga Ga Ga N N N N Ga Ga Ga Ga N N N N Ga Ga Ga Ga N N N N Ga Ga Ga Ga N N N N Ga Ga Ga Ga N N N N Ga Ga Ga Ga N N N N Ga Ga Ga Ga N N N N Ga Ga Ga Ga N N N N Ga Ga Ga Ga N N N N Ga Ga Ga Ga N N N N Ga Ga Ga Ga N N N N Ga Ga Ga Ga N N N N Ga Ga Ga Ga N N N N Ga Ga Ga Ga N N N N Ga Ga Ga Ga N N N N Ga Ga Ga Ga N N N N Ga Ga Ga Ga N O Co Pd O O Co Pd O O Co Pd O O Co Pd O O Co Pd O O Co Pd O O Co Pd O O Co Pd O O Co Pd O O Co Pd O O Co Pd O O Co Pd O O Co Pd O O Co Pd O O Co Pd O O Co Pd O O Co Pd O O Co Pd O O Co Pd O O Co Pd O", "substrate_atoms": 144, "positions_from_the_learned_potential_A": [[3.21, 3.69, 7.12], [1.59, 0.89, 7.12], [6.34, 3.69, 7.12], [1.59, 4.34, 7.73], [2.97, 1.96, 7.73], [4.78, 4.59, 7.67], [0.22, 1.96, 7.73], [1.59, 4.61, 9.66], [3.2, 1.83, 9.66], [4.77, 4.59, 9.69], [6.35, 1.83, 9.66], [4.77, 0.92, 10.29], [3.21, 3.69, 10.3], [1.59, 0.89, 10.3], [6.34, 3.69, 10.3], [4.77, 0.92, 12.24], [3.18, 3.67, 12.24], [1.59, 0.92, 12.24], [-0.0, 3.67, 12.24], [1.59, 4.59, 12.88], [3.18, 1.84, 12.88], [4.77, 4.59, 12.88], [-0.0, 1.84, 12.88], [1.59, 4.59, 14.84], [3.18, 1.84, 14.84], [4.77, 4.59, 14.84], [-0.0, 1.84, 14.84], [4.77, 0.92, 15.48], [3.18, 3.67, 15.48], [1.59, 0.92, 15.48], [-0.0, 3.67, 15.48], [4.77, 0.92, 17.43], [3.18, 3.67, 17.43], [1.59, 0.92, 17.43], [-0.0, 3.67, 17.43], [1.59, 4.59, 18.07], [3.18, 1.84, 18.07], [4.77, 4.59, 18.07], [-0.0, 1.84, 18.07], [1.59, 4.59, 20.02], [3.18, 1.84, 20.02], [4.77, 4.59, 20.02], [-0.0, 1.84, 20.02], [4.77, 0.92, 20.66], [3.18, 3.67, 20.66], [1.59, 0.92, 20.66], [-0.0, 3.67, 20.66], [4.77, 0.92, 22.61], [3.18, 3.67, 22.61], [1.59, 0.92, 22.61], [-0.0, 3.67, 22.61], [1.59, 4.59, 23.25], [3.18, 1.84, 23.25], [4.77, 4.59, 23.25], [-0.0, 1.84, 23.25], [1.59, 4.59, 25.2], [3.17, 1.83, 25.23], [4.77, 4.6, 25.19], [6.36, 1.82, 25.21], [4.77, 0.94, 25.89], [3.19, 3.68, 25.8], [1.58, 0.89, 25.87], [6.36, 3.66, 25.79], [4.74, 0.99, 27.9], [3.23, 3.73, 27.76], [1.55, 0.81, 27.84], [6.36, 3.67, 27.7], [1.58, 4.54, 28.38], [3.04, 1.92, 28.44], [4.84, 4.59, 28.34], [0.04, 1.91, 28.59], [1.61, 2.74, 29.71], [0.03, 9.2, 7.12], [4.78, 6.4, 7.12], [3.16, 9.2, 7.12], [4.77, 9.86, 7.73], [6.15, 7.47, 7.73], [1.59, 10.11, 7.67], [3.4, 7.47, 7.73], [4.77, 10.12, 9.66], [0.01, 7.34, 9.66], [1.59, 10.11, 9.69], [3.17, 7.34, 9.66], [1.59, 6.43, 10.29], [0.02, 9.2, 10.3], [4.77, 6.4, 10.3], [3.16, 9.2, 10.3], [1.59, 6.43, 12.24], [-0.0, 9.19, 12.24], [4.77, 6.43, 12.24], [3.18, 9.19, 12.24], [4.77, 10.11, 12.88], [6.36, 7.35, 12.88], [1.59, 10.11, 12.88], [3.18, 7.35, 12.88], [4.77, 10.11, 14.84], [6.36, 7.35, 14.84], [1.59, 10.11, 14.84], [3.18, 7.35, 14.84], [1.59, 6.43, 15.48], [-0.0, 9.19, 15.48], [4.77, 6.43, 15.48], [3.18, 9.19, 15.48], [1.59, 6.43, 17.43], [-0.0, 9.19, 17.43], [4.77, 6.43, 17.43], [3.18, 9.19, 17.43], [4.77, 10.11, 18.07], [6.36, 7.35, 18.07], [1.59, 10.11, 18.07], [3.18, 7.35, 18.07], [4.77, 10.11, 20.02], [6.36, 7.35, 20.02], [1.59, 10.11, 20.02], [3.18, 7.35, 20.02], [1.59, 6.43, 20.66], [-0.0, 9.19, 20.66], [4.77, 6.43, 20.66], [3.18, 9.19, 20.66], [1.59, 6.43, 22.61], [-0.0, 9.19, 22.61], [4.77, 6.43, 22.61], [3.18, 9.19, 22.61], [4.77, 10.11, 23.25], [6.36, 7.35, 23.25], [1.59, 10.11, 23.25], [3.18, 7.35, 23.25], [4.82, 10.13, 25.2], [6.34, 7.34, 25.21], [1.6, 10.1, 25.19], [3.15, 7.34, 25.21], [1.55, 6.42, 25.84], [0.03, 9.17, 25.84], [4.75, 6.43, 25.83], [3.22, 9.22, 25.75], [1.49, 6.41, 27.83], [0.07, 9.14, 27.81], [4.68, 6.44, 27.82], [3.33, 9.26, 27.65], [4.89, 10.14, 28.37], [6.25, 7.34, 28.51], [1.71, 9.98, 28.47], [3.08, 7.43, 28.3], [2.45, 8.44, 29.84], [0.13, 1.74, 40.88], [1.23, 0.37, 40.38], [4.57, 1.75, 40.37], [2.52, 1.74, 40.0], [0.92, 0.37, 38.57], [2.13, 1.75, 38.11], [5.3, 0.37, 38.07], [3.33, 0.37, 37.61], [1.69, 1.75, 36.27], [2.89, 0.37, 35.77], [6.07, 1.74, 35.77], [4.1, 1.75, 35.28], [2.45, 0.38, 33.93], [3.67, 1.76, 33.45], [0.46, 0.36, 33.44], [4.85, 0.37, 32.92], [3.22, 1.76, 31.65], [4.34, 0.38, 31.09], [1.17, 1.67, 31.28], [5.58, 1.72, 30.52], [0.13, 4.5, 40.88], [1.23, 3.12, 40.38], [4.57, 4.5, 40.37], [2.52, 4.5, 40.0], [0.92, 3.12, 38.57], [2.13, 4.5, 38.11], [5.3, 3.12, 38.07], [3.33, 3.12, 37.61], [1.69, 4.5, 36.27], [2.89, 3.13, 35.77], [6.07, 4.5, 35.77], [4.09, 4.51, 35.25], [2.46, 3.14, 33.93], [3.66, 4.51, 33.41], [0.47, 3.16, 33.46], [4.87, 3.14, 32.92], [3.23, 4.52, 31.51], [4.41, 3.12, 31.08], [1.23, 4.5, 30.87], [5.43, 4.52, 30.28], [0.13, 7.25, 40.88], [1.23, 5.88, 40.38], [4.57, 7.26, 40.37], [2.52, 7.25, 40.0], [0.92, 5.88, 38.57], [2.13, 7.26, 38.11], [5.3, 5.88, 38.07], [3.33, 5.88, 37.61], [1.69, 7.26, 36.27], [2.89, 5.88, 35.77], [6.07, 7.26, 35.77], [4.1, 7.26, 35.28], [2.47, 5.88, 33.91], [3.69, 7.26, 33.45], [0.5, 5.88, 33.36], [4.89, 5.88, 32.89], [3.21, 7.18, 31.68], [4.43, 5.9, 31.05], [1.26, 7.25, 31.13], [5.62, 7.3, 30.38], [0.13, 10.01, 40.88], [1.23, 8.63, 40.38], [4.57, 10.01, 40.37], [2.52, 10.01, 40.0], [0.92, 8.64, 38.57], [2.13, 10.01, 38.11], [5.3, 8.64, 38.07], [3.33, 8.64, 37.61], [1.69, 10.01, 36.27], [2.89, 8.64, 35.77], [6.07, 10.01, 35.77], [4.1, 10.01, 35.26], [2.46, 8.63, 33.93], [3.65, 10.02, 33.42], [0.45, 8.64, 33.43], [4.87, 8.65, 32.86], [3.11, 10.07, 31.63], [4.1, 8.64, 30.98], [1.05, 10.04, 31.02], [5.26, 10.02, 30.28]], "relaxed_positions_A": [[3.21, 3.69, 7.12], [1.59, 0.89, 7.12], [6.34, 3.69, 7.12], [1.59, 4.34, 7.73], [2.97, 1.96, 7.73], [4.78, 4.59, 7.67], [0.22, 1.96, 7.73], [1.59, 4.61, 9.66], [3.2, 1.83, 9.66], [4.77, 4.59, 9.69], [6.35, 1.83, 9.66], [4.77, 0.92, 10.29], [3.21, 3.69, 10.3], [1.59, 0.89, 10.3], [6.34, 3.69, 10.3], [4.77, 0.92, 12.24], [3.18, 3.67, 12.24], [1.59, 0.92, 12.24], [0.0, 3.67, 12.24], [1.59, 4.59, 12.88], [3.18, 1.84, 12.88], [4.77, 4.59, 12.88], [0.0, 1.84, 12.88], [1.59, 4.59, 14.84], [3.18, 1.84, 14.84], [4.77, 4.59, 14.84], [0.0, 1.84, 14.84], [4.77, 0.92, 15.48], [3.18, 3.67, 15.48], [1.59, 0.92, 15.48], [0.0, 3.67, 15.48], [4.77, 0.92, 17.43], [3.18, 3.67, 17.43], [1.59, 0.92, 17.43], [0.0, 3.67, 17.43], [1.59, 4.59, 18.07], [3.18, 1.84, 18.07], [4.77, 4.59, 18.07], [0.0, 1.84, 18.07], [1.59, 4.59, 20.02], [3.18, 1.84, 20.02], [4.77, 4.59, 20.02], [0.0, 1.84, 20.02], [4.77, 0.92, 20.66], [3.18, 3.67, 20.66], [1.59, 0.92, 20.66], [0.0, 3.67, 20.66], [4.77, 0.92, 22.61], [3.18, 3.67, 22.61], [1.59, 0.92, 22.61], [0.0, 3.67, 22.61], [1.59, 4.59, 23.25], [3.18, 1.84, 23.25], [4.77, 4.59, 23.25], [0.0, 1.84, 23.25], [1.59, 4.59, 25.19], [3.17, 1.83, 25.22], [4.78, 4.6, 25.19], [6.36, 1.82, 25.21], [4.76, 0.95, 25.9], [3.19, 3.68, 25.81], [1.57, 0.89, 25.87], [6.36, 3.66, 25.8], [4.74, 1.0, 27.91], [3.22, 3.73, 27.76], [1.55, 0.82, 27.84], [6.36, 3.67, 27.71], [1.58, 4.54, 28.39], [3.04, 1.92, 28.46], [4.84, 4.59, 28.35], [0.04, 1.9, 28.6], [1.64, 2.75, 29.75], [0.03, 9.2, 7.12], [4.78, 6.4, 7.12], [3.16, 9.2, 7.12], [4.77, 9.86, 7.73], [6.15, 7.47, 7.73], [1.59, 10.11, 7.67], [3.4, 7.47, 7.73], [4.77, 10.12, 9.66], [0.01, 7.34, 9.66], [1.59, 10.11, 9.69], [3.17, 7.34, 9.66], [1.59, 6.43, 10.29], [0.02, 9.2, 10.3], [4.77, 6.4, 10.3], [3.16, 9.2, 10.3], [1.59, 6.43, 12.24], [0.0, 9.19, 12.24], [4.77, 6.43, 12.24], [3.18, 9.19, 12.24], [4.77, 10.11, 12.88], [6.36, 7.35, 12.88], [1.59, 10.11, 12.88], [3.18, 7.35, 12.88], [4.77, 10.11, 14.84], [6.36, 7.35, 14.84], [1.59, 10.11, 14.84], [3.18, 7.35, 14.84], [1.59, 6.43, 15.48], [0.0, 9.19, 15.48], [4.77, 6.43, 15.48], [3.18, 9.19, 15.48], [1.59, 6.43, 17.43], [0.0, 9.19, 17.43], [4.77, 6.43, 17.43], [3.18, 9.19, 17.43], [4.77, 10.11, 18.07], [6.36, 7.35, 18.07], [1.59, 10.11, 18.07], [3.18, 7.35, 18.07], [4.77, 10.11, 20.02], [6.36, 7.35, 20.02], [1.59, 10.11, 20.02], [3.18, 7.35, 20.02], [1.59, 6.43, 20.66], [0.0, 9.19, 20.66], [4.77, 6.43, 20.66], [3.18, 9.19, 20.66], [1.59, 6.43, 22.61], [0.0, 9.19, 22.61], [4.77, 6.43, 22.61], [3.18, 9.19, 22.61], [4.77, 10.11, 23.25], [6.36, 7.35, 23.25], [1.59, 10.11, 23.25], [3.18, 7.35, 23.25], [4.82, 10.14, 25.2], [6.34, 7.34, 25.21], [1.59, 10.1, 25.19], [3.15, 7.35, 25.21], [1.55, 6.42, 25.85], [0.02, 9.18, 25.85], [4.74, 6.43, 25.84], [3.21, 9.22, 25.76], [1.49, 6.41, 27.82], [0.07, 9.14, 27.81], [4.68, 6.43, 27.82], [3.32, 9.26, 27.65], [4.88, 10.14, 28.37], [6.25, 7.34, 28.51], [1.7, 9.98, 28.48], [3.08, 7.42, 28.32], [2.47, 8.43, 29.85], [0.17, 1.74, 40.88], [1.27, 0.36, 40.38], [4.61, 1.74, 40.37], [2.56, 1.74, 40.0], [0.97, 0.37, 38.58], [2.17, 1.74, 38.11], [5.34, 0.37, 38.07], [3.37, 0.37, 37.61], [1.73, 1.74, 36.27], [2.93, 0.37, 35.77], [6.11, 1.74, 35.77], [4.14, 1.75, 35.29], [2.47, 0.37, 33.94], [3.69, 1.75, 33.45], [0.47, 0.35, 33.45], [4.87, 0.37, 32.92], [3.21, 1.75, 31.67], [4.34, 0.38, 31.1], [1.17, 1.65, 31.29], [5.59, 1.73, 30.52], [0.17, 4.5, 40.88], [1.27, 3.12, 40.38], [4.61, 4.5, 40.37], [2.56, 4.5, 40.0], [0.97, 3.12, 38.58], [2.17, 4.5, 38.11], [5.34, 3.12, 38.07], [3.37, 3.12, 37.61], [1.73, 4.5, 36.27], [2.93, 3.12, 35.77], [6.11, 4.5, 35.77], [4.14, 4.5, 35.26], [2.48, 3.14, 33.93], [3.68, 4.51, 33.41], [0.48, 3.15, 33.46], [4.88, 3.14, 32.91], [3.22, 4.53, 31.53], [4.38, 3.12, 31.07], [1.22, 4.53, 30.89], [5.42, 4.51, 30.27], [0.17, 7.25, 40.88], [1.27, 5.88, 40.38], [4.61, 7.26, 40.37], [2.56, 7.25, 40.0], [0.97, 5.88, 38.58], [2.17, 7.26, 38.11], [5.34, 5.88, 38.07], [3.37, 5.88, 37.61], [1.73, 7.26, 36.27], [2.93, 5.88, 35.77], [6.11, 7.26, 35.77], [4.14, 7.26, 35.29], [2.49, 5.88, 33.92], [3.71, 7.26, 33.46], [0.51, 5.88, 33.36], [4.91, 5.87, 32.9], [3.23, 7.18, 31.7], [4.43, 5.9, 31.05], [1.29, 7.25, 31.15], [5.63, 7.3, 30.37], [0.17, 10.01, 40.88], [1.27, 8.63, 40.38], [4.61, 10.01, 40.37], [2.56, 10.01, 40.0], [0.97, 8.63, 38.58], [2.17, 10.01, 38.11], [5.34, 8.64, 38.07], [3.37, 8.63, 37.61], [1.73, 10.01, 36.27], [2.93, 8.64, 35.77], [6.11, 10.01, 35.77], [4.14, 10.01, 35.27], [2.48, 8.63, 33.94], [3.67, 10.02, 33.44], [0.47, 8.64, 33.45], [4.88, 8.66, 32.88], [3.12, 10.07, 31.64], [4.11, 8.64, 30.99], [1.07, 10.03, 31.0], [5.25, 10.02, 30.27]], "largest_force_eV_per_A": 0.016}, "notes_on_the_results": {"known_limit": "Against measurements of liquid metals on crystals with a gap, this method's works of separation did worse than predicting no change. They are those of ideal, clean faces, and can be many times the measured ones, above all on diamond, SiC and nitrides. ", "warnings": ["The slab of GaN carries a field, by which its levels are put 0.45 eV lower at the interface than in its middle. The values are less sure for that.", "Alone, the slab of GaN has states deep in its gap, as a face that isn't fully reconstructed does. Its bare levels, the dipole and the work may therefore be far from a real surface's, and so may the line-up where the crystals hardly bond.", "The joined cell has rearranged, moving an atom of N in GaN by 2.0 Å, and another search could end elsewhere.", "Alone, the slab of GaN has rearranged, moving an atom of N by 2.0 Å, much as in the joined cell. Its bare levels are that slab's, and the work is measured against it."]}, "run_times": ["structure search with the learned potential PET-MAD and D3 (224 atoms): 468 s on 16 vCPUs (AMD EPYC).", "r²SCAN+rVV10 potentials and edges of a bulk crystal in our DFT code (4 atoms): 6 s on 16 vCPUs (Intel Xeon).", "HSE06 band edges of a bulk crystal in our DFT code (4 atoms): 9 s on 16 vCPUs (Intel Xeon).", "r²SCAN+rVV10 relaxation of a slab in our DFT code, 5 runs (80 to 224 atoms): 77 to 969 s each on 16 vCPUs (AMD EPYC).", "r²SCAN+rVV10 single point of a slab in our DFT code, 2 runs (224 atoms): 410 to 467 s each on 60 vCPUs (AMD EPYC).", "r²SCAN+rVV10 single point of a slab in our DFT code, 3 runs (80 to 144 atoms): 109 to 238 s each on 16 vCPUs (AMD EPYC)."]}